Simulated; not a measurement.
{"formula": "Cs8P2S", "space_group": "Immm", "property": "effective masses", "method": {"name": "r²SCAN+rVV10 without spin–orbit coupling or phonons, as the bare bands' conductivity masses, averaged over each edge's carriers at 300 K", "program": "The DFT code and BoltzTraP2 26.3.1", "known_error": "In our tests against HSE06 with spin–orbit coupling, r²SCAN's mean masses were 8% off for the electrons of 12 semiconductors and 13% off for the holes of nine, which were mostly too light."}, "notes": ["A carrier's mass is the harmonic mean over directions.", "The distance to the next band is the least at one k-point, among the states within 0.1 eV of the edge.", "Coordinates of k are in the reciprocal axes of the conventional cell."], "caution": "The crystal's structure or ground state is in some doubt; see the notes after the results.", "values": {"electron_mass_mₑ": 0.42, "electron_masses_by_direction_mₑ": {"along c": 0.36, "along a": 0.44, "along b": 0.46}, "electron_density_of_states_mass_mₑ": 0.39, "effective_density_of_conduction_states_at_300_K_per_cm3": 6.2e+18, "conduction_bottom_at": "Γ", "distance_to_the_next_conduction_band_eV": 0.67, "hole_mass_mₑ": 1.5, "hole_masses_by_direction_mₑ": {"along b": 0.82, "along a": 1.6, "along c": 6.1}, "hole_density_of_states_mass_mₑ": 2.6, "effective_density_of_valence_states_at_300_K_per_cm3": 1e+20, "valence_top_at": "near k = (0.43, 0, 1)", "distance_to_the_next_valence_band_eV": 0.0}, "structure": {"cell": {"a": 5.931, "b": 8.392, "c": 17.95}, "sites": [["Cs", "4g", 0, 0.2655, 0], ["Cs", "4i", 0, 0, 0.1845], ["Cs", "8l", 0, 0.2353, 0.3539], ["P", "4j", 0.5, 0, 0.3187], ["S", "2b", 0, 0.5, 0.5]], "relaxed_in": "r²SCAN+rVV10", "starting_structure": "a guess, made by putting other elements into a known structure and scaling its cell"}, "ground_state": {"method": "r²SCAN+rVV10", "program": "dft", "energy_above_hull_meV_per_atom": 11, "magnetic_order": "none"}, "notes_on_the_results": {"notes": ["The remaining notes are on the crystal's structure and ground state.", "At its size, the gap in r²SCAN+rVV10 is typically 20 to 40% too narrow, by our tests, and can be under half the real one."]}, "run_times": {"this_property": ["r²SCAN+rVV10 single point with band energies, 6 runs (11 atoms, 48 k-points): from 12 s (bands at 30 k-points) to 28 s (bands at 320 k-points) on 16 vCPUs (Intel Xeon), summing to 1.8 min.", "r²SCAN+rVV10 single point with band energies (11 atoms, 48 k-points, bands at 1 k-point): 11 s on 4 vCPUs (Intel Xeon).", "BoltzTraP2, band interpolation and Boltzmann transport (11 atoms, 7 bands, 413 irreducible k-points): 15 s on 4 vCPUs (AMD EPYC).", "Together these used 30 vCPU-minutes."]}}